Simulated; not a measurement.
{"property": "segregation of a dopant, solute or vacancy to a planar fault", "host": "InN", "host_structure": "wurtzite", "fault": "I2 stacking fault on (0 0 0 1)", "guest": "Mn on a site of In, at a charge of −1", "series": ["Guests on sites of In at the I2 stacking fault on (0 0 0 1) in wurtzite InN"], "definition": "A segregation energy is that of the cell with the guest at a site, less that with it at the reference, 11.1 Å from the fault's middle. A negative one means that the fault binds the guest. The cell has a uniform background of opposite charge, and no free carriers. The record is for this charge alone, which needn't be the stable one. The fault is polar: in r²SCAN an electron's potential energy steps by −0.19 eV across it, as the height rises towards the cation face. So a negative guest lies 0.190 eV higher anywhere below the fault, until free carriers screen the step. Its energies are shifted to count from the crystal on the other side, with the repeated cell's own field taken out. Every method takes r²SCAN's step, so they agree more than they otherwise would.", "method": "r²SCAN, with plane waves and PAW, in a fixed periodic cell of 192 sites, in which the faults lie 23 Å apart and the guest 12.3 Å from its images. The learned potential PET-MAD, which knows no charge, relaxed 24 starts, with the guest or its neighbours pushed off each site. r²SCAN relaxed every atom, from each ideal site, shaken and without symmetry. The plane waves faded out smoothly about a cutoff of 510 eV, with Gaussian smearing of 0.01 eV, and energies are taken to zero width. The k-mesh was 2×2×1, shifted off Γ. The DFT code's search for lower electronic states ran on each final structure, and included magnetic ones. HSE06 and PBEsol repeated the main sites as single points on r²SCAN's structures, at 480 and 480 eV. The structures were scaled by 0.998 for PBEsol, which brings the pure host to that functional's own volume. There is no spin–orbit coupling, and no vibration or temperature. Neighbours are listed out to 2.64 Å, or to 1.22 times the nearest one's distance if that is more.", "known_errors": "No segregation energy has been checked against a measurement. Wider or longer cells moved ten guests' energies by 0.003 eV (3%) on average, and at most by 0.019. A search with about three times the starts, and harder shakes, changed one of 32 cases drawn at random by over 0.01 eV: an interstitial H, by 0.08. None of those guests had a lone pair.", "segregation_energy_on_the_site_nearest_the_fault's_middle_eV": {"r2SCAN": 0.068, "HSE06": 0.073, "PBEsol": 0.064}, "agreement": "The methods agree on the sign. They span 0.009, or 13% of their mean size.", "lowest_site_near_the_fault": {"height_ang": 3.22, "segregation_energy_eV": {"r2SCAN": -0.003, "HSE06": -0.018, "PBEsol": 0.013}}, "sites": [{"height_ang": 0.35, "segregation_energy_eV": {"r2SCAN": 0.068, "HSE06": 0.073, "PBEsol": 0.064}, "r2SCAN": {"without_the_guest": {"stacking": "cubic", "neighbours_ang": "3 N at 2.166, 1 N at 2.174", "bader_charge_e": 1.54}, "neighbours_ang": "2 N at 2.081, 2 N at 2.088", "move_off_the_site_ang": 0.01, "bader_charge_e": 1.38, "moment_muB": 4.2, "gap_on_a_mesh_that_misses_the_band_edges_eV": 0.21}}, {"height_ang": -2.53, "segregation_energy_eV": {"r2SCAN": 0.159, "HSE06": 0.189, "PBEsol": 0.13}, "r2SCAN": {"without_the_guest": {"stacking": "cubic", "neighbours_ang": "3 N at 2.164, 1 N at 2.174", "bader_charge_e": 1.55}, "neighbours_ang": "1 N at 2.073, 2 N at 2.080, 1 N at 2.087", "move_off_the_site_ang": 0.02, "bader_charge_e": 1.39, "moment_muB": 4.17, "gap_on_a_mesh_that_misses_the_band_edges_eV": 0.14}}, {"height_ang": 3.22, "segregation_energy_eV": {"r2SCAN": -0.003, "HSE06": -0.018, "PBEsol": 0.013}, "r2SCAN": {"without_the_guest": {"stacking": "hexagonal", "neighbours_ang": "4 N at 2.165", "bader_charge_e": 1.54}, "neighbours_ang": "3 N at 2.084, 1 N at 2.090", "move_off_the_site_ang": 0.01, "bader_charge_e": 1.37, "moment_muB": 4.21, "gap_on_a_mesh_that_misses_the_band_edges_eV": 0.25}}, {"height_ang": -5.39, "segregation_energy_eV": {"r2SCAN": 0.173}, "r2SCAN": {"without_the_guest": {"stacking": "hexagonal", "neighbours_ang": "3 N at 2.163, 1 N at 2.168", "bader_charge_e": 1.55}, "neighbours_ang": "1 N at 2.058, 2 N at 2.080, 1 N at 2.086", "move_off_the_site_ang": 0.02, "bader_charge_e": 1.4, "moment_muB": 4.16, "gap_on_a_mesh_that_misses_the_band_edges_eV": 0.12}}, {"height_ang": 8.95, "segregation_energy_eV": {"r2SCAN": 0.004}, "r2SCAN": {"without_the_guest": {"stacking": "hexagonal", "neighbours_ang": "3 N at 2.163, 1 N at 2.168", "bader_charge_e": 1.55}, "neighbours_ang": "1 N at 2.074, 2 N at 2.087, 1 N at 2.093", "move_off_the_site_ang": 0.02, "bader_charge_e": 1.38, "moment_muB": 4.21, "gap_on_a_mesh_that_misses_the_band_edges_eV": 0.17}}, {"height_ang": -11.12, "role": "the reference", "stands_at_eV": 0.19, "r2SCAN": {"without_the_guest": {"stacking": "hexagonal", "neighbours_ang": "3 N at 2.163, 1 N at 2.168", "bader_charge_e": 1.55}, "neighbours_ang": "1 N at 2.069, 2 N at 2.086, 1 N at 2.091", "move_off_the_site_ang": 0.02, "bader_charge_e": 1.39, "moment_muB": 4.2, "gap_on_a_mesh_that_misses_the_band_edges_eV": 0.14}}], "clean_fault_r2SCAN": {"energy_mJ_per_m2": 83.4, "expansion_along_the_normal_ang": 0.038, "volume_for_each_site_ang3": 15.62}, "perfect_crystal_r2SCAN": {"space_group": "P6_3mc (186)", "unstrained_cell_to_which_the_indices_refer": {"a_ang": 3.548, "b_ang": 3.548, "c_ang": 5.722, "alpha": 90.0, "beta": 90.0, "gamma": 120.0}, "bulk_modulus_at_fixed_shape_and_sites_GPa": 140, "unstrained_gap_eV": 0.08}, "structures_r2SCAN": {"about": "The atoms are those nearest the guest, in Å from it, with z along the fault's normal.", "cell_ang": [[10.643, -6.145, 0.0], [0.0, 12.289, 0.0], [-1.774, -1.024, 22.926]], "at_a_height_of_0.35_ang": ["Mn 0.000 0.000 0.000", "N 0.001 1.968 -0.675", "N 1.705 -0.984 -0.675", "N -1.712 -0.988 -0.672", "N -0.004 -0.003 2.088", "In 1.745 1.007 2.837", "In -1.753 1.006 2.838", "In -0.004 -2.022 2.838", "In 1.756 -1.016 -2.837", "In -1.762 -1.017 -2.833", "In -0.003 2.029 -2.837", "In 1.756 -3.037 -0.009", "In -1.752 3.039 -0.009", "In 1.748 3.043 -0.009", "In 3.509 -0.008 -0.009", "In -1.766 -3.039 -0.008", "In -3.515 -0.010 -0.008"], "at_the_reference": ["Mn 0.000 0.000 0.000", "N 0.004 0.002 2.069", "N -0.001 -1.973 -0.678", "N -1.709 0.986 -0.678", "N 1.714 0.989 -0.676", "In 0.002 -2.020 2.812", "In -1.748 1.012 2.812", "In 1.754 1.013 2.812", "In 1.759 1.015 -2.833", "In 0.001 -2.027 -2.835", "In -1.755 1.015 -2.835", "In 1.753 -3.041 -0.022", "In -1.758 3.038 -0.022", "In -1.751 -3.044 -0.022", "In -3.511 0.006 -0.022", "In 1.764 3.040 -0.022", "In 3.515 0.007 -0.022", "N 0.002 0.001 -3.588"]}, "run_times": ["r²SCAN relaxation of the perfect crystal, in the DFT code (4 atoms): 14 s on 8 vCPUs (AMD EPYC).", "r²SCAN relaxation of a fault, with single points of it and of the perfect crystal, in the DFT code, 2 runs (16 to 36 atoms): 78 to 188 s each on 16 vCPUs (AMD EPYC).", "a search of a guest's sites and forms on the learned potential PET-MAD (192 atoms): 106 s on 16 vCPUs (Intel Xeon).", "r²SCAN runs of the wide cell without a guest, in the DFT code, 2 runs (192 atoms): 45 to 160 s each on 16 vCPUs (AMD EPYC, Intel Xeon).", "r²SCAN relaxation and single point of a guest at one site, in the DFT code, 6 runs (192 atoms): 519 to 2,022 s each on 16 vCPUs (AMD EPYC, Intel Xeon).", "HSE06 single points on r²SCAN's structures, in the DFT code (192 atoms): 7,536 s on 32 vCPUs (AMD EPYC 9755).", "PBEsol search for the perfect crystal's volume, in the DFT code (4 atoms): 5 s on 8 vCPUs (AMD EPYC).", "PBEsol single points on r²SCAN's structures, in the DFT code, 4 runs (192 atoms): 423 to 515 s each on 16 vCPUs (AMD EPYC 9755, Intel Xeon)."]}